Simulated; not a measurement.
{"subject": "Segregation of Ge to the Σ13 (431)[-111] symmetric tilt boundary of Mo (bcc)", "series": ["Guests at the Σ13 (431)[-111] symmetric tilt boundary of Mo (bcc), in which the guest changes", "Ge at the grain boundaries of Mo (bcc), in which the boundary changes", "Ge at the Σ13 (431)[-111] symmetric tilt boundary of bcc metals, in which the host changes"], "method": "Plane-wave PAW r²SCAN, at a cutoff of 450 eV, with no spin–orbit coupling, zero-point energy or entropy. The periodic cell has 160 sites and one guest for every 1.01 nm² of the boundary, 10.3 Å from its images. Its size is fixed, and its second boundary, whose atoms are held, is 12.6 Å away. The learned potential PET-MAD proposed forms at the boundary from 21 starts. r²SCAN relaxed 6 of those forms, mostly the likeliest to be lowest. The perfect crystal, in a cell of 128 sites, was searched likewise. The starts had the guest both on sites and in holes, and an atom that it replaces goes to the perfect crystal. A guest beside a vacancy wasn't tried, and a large one may lie lower there. Relaxations ran to 0.015 eV/Å, looser than the program's default, on 4 k-points with a Gaussian smearing of 0.25 eV. Each energy is a single point on 24 k-points, at a smearing of 0.15 eV, with a search for lower electronic states, extrapolated to no smearing. In those the program solves a few k-points and interpolates to the rest, which isn't its default, and the search's trials take a coarser mesh. The other cells' meshes are about as dense. The other methods are such single points on r²SCAN's lowest structures, scaled to their own volume of Mo: PBEsol (300 eV, lengths × 0.9932) and RPBE (300 eV, lengths × 1.008). Neighbours are an element's atoms up to 1.25 times as far as its nearest. A segregation energy is a form's energy less that of the guest's lowest form in the perfect crystal, so a negative one means that the boundary binds it. Whether the guest would dissolve or precipitate isn't tested.", "known_errors": "In our tests on 14 cases in metals, twice the area moved the lowest segregation energy by 0.04 eV on average (6% of the mean size, and at most 0.20 eV), and the change in the work of separation by 0.05 eV on average (5% of the mean size, and at most 0.39 eV). Harder searches on other potentials found a form over 0.05 eV lower, in the bulk or at the boundary, in none of 40 random cases, and on the faces in 1 of 40.", "lab_check": "This sort missed its lab check, of segregation energies in metals. Differences between guests' enthalpies in one metal were off by 0.43 eV, or 139% of their measured size. The median of three of our higher-energy boundaries stood for a polycrystal. Ours is the lowest site's energy at 0 K, while a measurement is made hot, and averages over many sites.", "clean_boundary": {"method": "r²SCAN", "crystal": "bcc", "sigma": 13, "disorientation_deg": 27.8, "energy_J_m2": 1.931, "excess_volume_A": 0.25, "work_of_separation_J_m2": 4.53, "roomiest_hole_radius_A": 2.06, "roomiest_hole_radius_in_the_bulk_A": 1.76, "repeat_in_coincidence_cells": 1, "found_by": "A search of 2,399 trials on interatomic potentials, ranked by the learned PET-MAD, varied the grains' slide, the boundary's number of atoms and its repeat, at the crystal's composition. r²SCAN relaxed the lowest candidates, and this is the lowest of those that ended soundly, or the simplest that ties with it."}, "in_the_perfect_crystal": [{"form": "in place of Mo", "r²SCAN": {"site_without_the_guest": {"neighbours": "14 Mo at a mean 2.91 Å", "Voronoi_volume_A3": 15.6}, "guest_to_neighbours_A": {"Mo": [2.75, 2.75, 2.75, 2.75, 2.76, 2.76, 2.76, 2.76, 3.12, 3.12, 3.12, 3.12, 3.12, 3.12]}, "guest_Voronoi_volume_A3": 15.9, "largest_move_of_the_host_A": 0.03, "guest_Bader_charge_e": -0.57}}], "at_the_boundary": [{"form": "in place of Mo, 0.6 Å from the plane (the tightest site)", "such_places_per_nm2": 7.9, "r²SCAN": {"site_without_the_guest": {"neighbours": "10 Mo at a mean 2.78 Å", "Voronoi_volume_A3": 15.5}, "guest_to_neighbours_A": {"Mo": [2.51, 2.54, 2.67, 2.72, 2.74, 2.74, 2.86, 2.92, 2.92, 3.03]}, "guest_Voronoi_volume_A3": 15.5, "largest_move_of_the_host_A": 0.09, "guest_Bader_charge_e": -0.73, "segregation_energy_eV": -0.73}}, {"form": "in place of Mo, 1.7 Å from the plane", "such_places_per_nm2": 7.9, "r²SCAN": {"site_without_the_guest": {"neighbours": "9 Mo at a mean 2.78 Å", "Voronoi_volume_A3": 16.4}, "guest_to_neighbours_A": {"Mo": [2.54, 2.59, 2.69, 2.71, 2.75, 2.78, 2.83, 2.86, 2.93, 3.15, 3.17]}, "guest_Voronoi_volume_A3": 16.2, "largest_move_of_the_host_A": 0.18, "guest_Bader_charge_e": -0.64, "segregation_energy_eV": -0.44}}, {"form": "in place of Mo, 2.3 Å from the plane", "such_places_per_nm2": 7.9, "r²SCAN": {"site_without_the_guest": {"neighbours": "11 Mo at a mean 2.84 Å", "Voronoi_volume_A3": 16.2}, "guest_to_neighbours_A": {"Mo": [2.59, 2.66, 2.7, 2.71, 2.78, 2.79, 2.81, 2.87, 3.0, 3.05, 3.14]}, "guest_Voronoi_volume_A3": 16.3, "largest_move_of_the_host_A": 0.1, "guest_Bader_charge_e": -0.58, "segregation_energy_eV": -0.32}}, {"form": "in place of Mo, 0.9 Å from the plane (the roomiest site)", "such_places_per_nm2": 7.9, "r²SCAN": {"site_without_the_guest": {"neighbours": "12 Mo at a mean 2.95 Å", "Voronoi_volume_A3": 17.7}, "guest_to_neighbours_A": {"Mo": [2.74, 2.75, 2.76, 2.8, 2.81, 2.82, 2.82, 2.85, 3.14, 3.16, 3.25, 3.33, 3.35]}, "guest_Voronoi_volume_A3": 17.7, "largest_move_of_the_host_A": 0.12, "guest_Bader_charge_e": -0.51, "segregation_energy_eV": -0.16}}, {"form": "in place of Mo, 2.9 Å from the plane", "such_places_per_nm2": 7.9, "r²SCAN": {"site_without_the_guest": {"neighbours": "14 Mo at a mean 2.90 Å", "Voronoi_volume_A3": 15.5}, "guest_to_neighbours_A": {"Mo": [2.69, 2.71, 2.71, 2.73, 2.76, 2.78, 2.81, 2.83, 2.92, 3.07, 3.07, 3.14, 3.16, 3.21]}, "guest_Voronoi_volume_A3": 15.7, "largest_move_of_the_host_A": 0.08, "guest_Bader_charge_e": -0.56, "segregation_energy_eV": -0.1}}, {"form": "interstitial, 0.6 Å from the plane", "such_places_per_nm2": 7.9, "r²SCAN": {"nearest_site_of_the_clean_cell_A": 1.67, "guest_to_neighbours_A": {"Mo": [2.34, 2.41, 2.46, 2.62, 2.64, 2.64, 2.72, 2.72]}, "guest_Voronoi_volume_A3": 14.0, "largest_move_of_the_host_A": 0.68, "guest_Bader_charge_e": -0.68, "segregation_energy_eV": 0.63}}], "lowest_form": {"segregation_energy_eV": {"r²SCAN": -0.73, "PBEsol": -0.64, "RPBE": -0.63}, "agreement": "The methods agree on the sign. In r²SCAN, PBEsol and RPBE the boundary binds the guest. They span 0.10 eV, or 14% of the largest."}, "cohesion": {"method": "The cell is parted at the weakest cut that was found for the clean boundary (others may be as weak) by 13 Å of vacuum, with a dipole correction, and relaxed. The change in the work of separation is the guest's energy on the faces less that in its lowest form at the boundary (Rice and Wang's measure), so a positive one strengthens it and a negative one embrittles it. This is ideal brittle parting, with no plasticity, and it matters only as far as the guest gathers there. r²SCAN relaxed 3 of the potential's forms on the faces.", "lab_check": "This sort passed its lab check, of the sign of a guest's effect on cohesion in metals. Most of those measurements are loose, and the size of the change is unchecked.", "with_the_guest_in_its_lowest_form_on_or_just_under_either_face": {"form": "in place of Mo, in the outermost plane of a face", "r²SCAN": {"site_without_the_guest": {"neighbours": "8 Mo at a mean 2.80 Å"}, "guest_to_neighbours_A": {"Mo": [2.69, 2.72, 2.73, 2.74, 2.75, 3.02, 3.04, 3.09]}, "largest_move_of_the_host_A": 0.08, "guest_Bader_charge_e": -0.6, "change_in_work_function_eV": 0.02, "segregation_energy_eV": -2.09}, "change_in_work_of_separation_eV_per_guest": {"r²SCAN": -1.36, "PBEsol": -1.32, "RPBE": -1.32}, "at_this_coverage": {"r²SCAN": {"J_m2": -0.22, "percent_of_the_clean_work": -4.8}}, "agreement": "The methods agree on the sign. In r²SCAN, PBEsol and RPBE it lowers the work of separation of the boundary. They span 0.04 eV, or 3% of the largest."}, "with_the_guest_left_where_that_cut_finds_it": "the same form"}, "structure": {"about": "The lowest form at the boundary, relaxed in r²SCAN, in Å, from the guest outwards. The boundary is normal to z.", "cell": [[10.915, 0.0, 0.0], [-4.548, 9.276, 0.0], [0.0, 0.0, 25.211]], "atoms": "Ge 0.00 0.00 0.00; Mo -0.66 -0.58 2.35; Mo 0.82 1.70 -1.70; Mo -1.03 -0.88 -2.30; Mo 0.77 -2.60 -0.21; Mo 2.74 0.00 0.05; Mo -2.74 -0.04 0.03; Mo 1.27 2.08 1.49; Mo 1.68 -0.86 -2.22; Mo -1.46 2.03 1.50; Mo -1.92 1.66 -1.66; Mo 2.07 -0.58 2.37; Mo -1.96 -2.57 -0.23; Mo -3.39 -0.57 2.37; Mo -0.23 4.08 -1.05; Mo -0.13 0.93 -4.12; Mo 0.36 -2.98 2.98; Mo 3.53 1.68 -1.67; Mo 0.32 1.28 4.09; Mo 3.51 -2.57 -0.24; Mo -0.16 -3.34 -2.80; Mo -3.75 -0.88 -2.29; Mo 3.99 2.07 1.56; Mo 0.49 4.61 1.27; Mo -2.36 -2.98 2.99; Mo 2.51 4.09 -1.06; Mo -2.40 1.28 4.09; Mo -4.21 2.06 1.55; Mo 2.60 0.93 -4.12; Mo -1.04 3.44 -3.50; Mo 0.79 -1.57 -4.71; Mo 2.57 -3.33 -2.79; Mo 4.44 -0.87 -2.28; Mo -2.86 0.93 -4.11; Mo 1.25 -1.21 4.81; Mo -2.95 4.08 -1.06; Mo -1.48 -1.22 4.81; Mo 1.69 3.44 -3.51; Mo -0.53 3.74 3.58; Mo -2.88 -3.34 -2.80; Mo -4.66 1.68 -1.67; Mo 3.09 -2.99 2.98; Mo -2.25 4.59 1.27; Mo 3.05 1.29 4.10; Mo -1.93 -1.57 -4.72; Mo 4.79 -0.57 2.37; Mo 5.46 -0.03 0.04; Mo 2.19 3.74 3.59; Mo 3.51 -1.56 -4.69; Mo -3.26 3.74 3.58; Mo -3.76 3.43 -3.49; Mo 3.97 -1.21 4.80; Mo -4.21 -1.21 4.81; Mo -0.56 -3.72 5.43; Mo 0.79 2.71 -5.98; Mo -1.05 0.22 -6.57; Mo -0.58 0.57 6.61; Mo -5.13 1.29 4.11; Mo 6.21 -2.59 -0.24; Mo -1.05 -4.06 -5.31; Mo 1.67 0.22 -6.57; Mo -4.67 -1.57 -4.72; Mo -1.94 2.71 -5.98; Mo 5.30 -3.34 -2.80; Mo 1.27 3.05 6.02; Mo 1.67 -4.06 -5.31; Mo -4.98 4.60 1.28; Mo -1.46 3.05 6.02; Mo 2.17 -3.72 5.42; Mo 2.15 0.57 6.62; Mo -5.59 0.93 -4.11; Mo -5.69 4.08 -1.06; Mo 5.82 -2.97 2.99; Mo -3.29 -3.71 5.43; Mo -3.31 0.57 6.62; Mo 3.52 2.70 -5.98; Mo -0.13 -2.28 -7.17; Mo 0.35 -1.94 7.29; Mo -3.78 0.22 -6.57; Mo 4.40 0.22 -6.57; Mo -2.38 -1.94 7.29; Mo -5.99 3.76 3.60; Mo -4.19 3.05 6.02; Mo 2.60 -2.28 -7.17; Mo 4.40 -4.06 -5.31; Mo -4.66 2.70 -5.98; Mo -2.86 -2.29 -7.18; Mo -6.50 3.43 -3.50; Mo 3.08 -1.94 7.29; Mo 4.89 -3.72 5.42; Mo 4.87 0.57 6.62; Mo -0.10 1.98 -8.49; Mo 0.33 2.34 8.48; Mo -1.04 4.49 -7.79; Mo 0.75 -0.48 -9.01; Mo -7.70 4.61 1.27; Mo 2.62 1.98 -8.49; Mo -2.39 2.34 8.48; Mo 1.23 -4.43 7.88; Mo 1.69 4.48 -7.79; Mo -1.50 -4.43 7.88; Mo -2.83 1.98 -8.49; Mo 1.25 -0.16 9.10; Mo 5.32 -2.28 -7.17; Mo -1.48 -0.16 9.10; Mo -1.98 -0.48 -9.01; Mo 3.06 2.34 8.48; Mo 5.81 -1.94 7.29; Mo 3.48 -0.48 -9.01; Mo -6.92 3.06 6.03; Mo -3.77 4.49 -7.79; Mo 7.14 -4.05 -5.31; Mo 3.96 -4.43 7.88; Mo 3.98 -0.16 9.10; Mo -4.21 -0.16 9.10; Mo -1.05 -3.03 -9.62; Mo -0.55 -2.66 9.80; Mo -4.71 -0.48 -9.01; Mo -5.12 2.34 8.48; Mo 1.67 -3.03 -9.62; Mo -5.56 1.98 -8.49; Mo 2.18 -2.66 9.80; Mo -3.28 -2.66 9.80; Mo -3.78 -3.03 -9.61; Mo 0.88 3.84 -10.24; Mo 4.40 -3.03 -9.62; Mo -0.59 1.61 10.93; Mo -1.84 3.84 -10.24; Mo -6.49 4.49 -7.79; Mo -1.03 1.21 -11.05; Mo 1.21 4.16 10.31; Mo -1.51 4.16 10.32; Mo 6.69 -4.43 7.88; Mo 1.70 1.21 -11.05; Mo 2.13 1.61 10.93; Mo 4.91 -2.66 9.80; Mo -0.26 -1.33 -11.33; Mo -3.32 1.61 10.93; Mo 0.43 -0.80 11.55; Mo 2.47 -1.33 -11.33; Mo -3.76 1.21 -11.05; Mo -2.99 -1.33 -11.33; Mo -2.30 -0.80 11.55; Mo -4.57 3.84 -10.24; Mo -4.24 4.16 10.31; Mo 4.43 1.21 -11.05; Mo 3.16 -0.80 11.55; Mo 5.20 -1.33 -11.33; Mo -6.05 1.61 10.93; Mo -5.03 -0.80 11.55; Mo 1.25 -3.43 12.36; Mo -1.48 -3.43 12.36; Mo 0.19 3.30 -12.57; Mo -6.97 4.16 10.32; Mo -7.30 3.84 -10.24; Mo -2.53 3.30 -12.57; Mo 2.92 3.30 -12.57; Mo 3.98 -3.43 12.36; Mo -5.26 3.30 -12.57; Mo 6.70 -3.43 12.36"}, "run_times": ["relaxations with the learned potential PET-MAD, which propose the guest's sites, 3 runs (128 to 160 atoms): 70 to 119 s each on 16 vCPUs (AMD EPYC, Intel Xeon).", "r²SCAN relaxation, 13 runs (128 to 161 atoms): 168 to 1,888 s each on 8 vCPUs (AMD EPYC, Intel Xeon).", "r²SCAN single point, with a search for lower electronic states, in the DFT code, 3 runs (128 to 160 atoms): 340 to 1,703 s each on 16 vCPUs (AMD EPYC, Intel Xeon).", "PBEsol stresses of the perfect crystal, for its lattice, in the DFT code (1 atoms): 5 s on 16 vCPUs (AMD EPYC).", "PBEsol single point, with a search for lower electronic states, in the DFT code, 3 runs (128 to 160 atoms): 28 s each on one H100.", "PBEsol single point, with a search for lower electronic states, in the DFT code (128 atoms): 144 s on 16 vCPUs (AMD EPYC).", "RPBE stresses of the perfect crystal, for its lattice, in the DFT code (1 atoms): 4 s on 16 vCPUs (AMD EPYC).", "RPBE single point, with a search for lower electronic states, in the DFT code, 2 runs (128 atoms): 100 to 253 s each on 16 vCPUs (AMD EPYC).", "r²SCAN single point, with a search for lower electronic states, in the DFT code, 7 runs (160 to 161 atoms): 42 to 92 s each on one H100.", "PBEsol single point, with a search for lower electronic states, in the DFT code, 2 runs (160 atoms): 20 to 32 s each on one H200.", "RPBE single point, with a search for lower electronic states, in the DFT code, 2 runs (160 atoms): 23 to 31 s each on one H100.", "RPBE single point, with a search for lower electronic states, in the DFT code, 2 runs (160 atoms): 21 to 28 s each on one H200.", "r²SCAN relaxation (160 atoms): 354 s on 16 vCPUs (AMD EPYC).", "r²SCAN relaxation, 4 runs (160 to 161 atoms): 20 to 27 s each on one H100.", "r²SCAN single point, with a search for lower electronic states, in the DFT code (160 atoms): 69 s on one H200."]}